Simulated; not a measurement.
{"formula": "La4NiAg3", "space_group": "Pmm2", "property": "plasma frequency and Fermi velocity", "method": {"name": "r²SCAN", "program": "The DFT code and BoltzTraP2 26.3.1", "known_error": "In our tests on 28 metals, its plasma frequencies missed the measured ones by 13% in the median and were mostly too high, most of all in the magnets Fe and FeSn, at 1.7 and 2.6 times the measured."}, "notes": ["BoltzTraP2 interpolated the bands from 420 irreducible k-points. The sums over the Fermi surface are at 300 K, without spin–orbit coupling. The plasma frequency is Drude's, unscreened. All electrons are taken to have one mean free path λ, which isn't calculated. Correlations that make electrons heavier are left out.", "These are the figures of the magnetic order that is given, and can change much with that order."], "caution": "The crystal's structure or ground state is in some doubt; see the notes after the results.", "values": {"plasma_frequency_eV": 2.96, "rms_fermi_velocity_1e5_m_per_s": 3.25, "resistivity_times_mean_free_path_1e-16_ohm_m2": 19.9, "lowest_plasma_frequency_eV": 2.44, "highest_plasma_frequency_eV": 3.27, "resistivity_times_mean_free_path_along_best_axis_1e-16_ohm_m2": 16.0, "resistivity_times_mean_free_path_along_worst_axis_1e-16_ohm_m2": 26.3, "spin_polarisation_of_current_percent": -13}, "structure": {"cell": {"a": 4.032, "b": 4.885, "c": 11.098}, "sites": [["La", "1a", 0, 0, 0], ["La", "1b", 0, 0.5, 0.3063], ["La", "1c", 0.5, 0, 0.5503], ["La", "1d", 0.5, 0.5, 0.8049], ["Ni", "1a", 0, 0, 0.7394], ["Ag", "1b", 0, 0.5, 0.594], ["Ag", "1c", 0.5, 0, 0.2375], ["Ag", "1d", 0.5, 0.5, 0.0884]], "relaxed_in": "r²SCAN", "starting_structure": "a guess, made by putting other elements into a known structure and scaling its cell"}, "ground_state": {"method": "r²SCAN", "program": "dft", "energy_above_hull_meV_per_atom": 29, "magnetic_order": "ferromagnetic", "kind_of_order_is_decided_in_this_method": false}, "notes_on_the_results": {"notes": ["The plasma frequency is 3.27 eV along b, 3.09 along a and 2.44 along c, with a root mean square of 2.96.", "The resistivity times λ is 16.0 × 10⁻¹⁶ Ω m² along b, 19.8 along a and 26.3 along c, with a harmonic mean of 19.9.", "The mean plasma frequency is 1.95 eV for the majority spin and 2.22 eV for the minority spin, which add in squares. In these sums the two spins have 0.45 and 0.42 states per eV and atom, with root-mean-square velocities of 2.98 and 3.51 × 10⁵ m/s. With one relaxation time, the current's spin polarisation is 13%, in favour of the minority spin.", "The remaining notes are on the crystal's structure and ground state.", "The magnetic order is undecided, since the lowest states are too close to rank with confidence. DFT often gives a metal weak moments that the real one lacks, so this one's may not be real."]}, "run_times": {"this_property": ["r²SCAN single point with band energies, 5 runs (8 atoms, 432 k-points, spin-polarised): from 54 s (bands at 72 k-points) to 4.4 min (bands at 320 k-points) on 16 vCPUs, summing to 9.6 min.", "BoltzTraP2, band interpolation and Boltzmann transport, 3 runs (8 atoms): from 4 s (14 bands, 72 irreducible k-points) to 5 s (16 bands, 420 irreducible k-points) on 4 vCPUs (AMD EPYC), summing to 13 s.", "Together these used 2.6 vCPU-hours."]}}